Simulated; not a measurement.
{"series": "Wet etching by OH⁻, with 2 further water molecules: Si(SiH₃)–SiH₃, with OH or F on the centre", "what_changes": "the number of F groups on the centre", "about": "These values are gathered from the members' own records, and the series may have further members that aren't given here. A pair of members is compared in the methods that have both. The methods disagree on it if two put it in opposite orders, each by more than any stated margin, and it's otherwise too close to tell if one is within that margin. Signs are counted likewise. A percentage is null where the mean size is within the margin. Agreement between methods doesn't show that they're right.", "quantities": [{"quantity": "the free-energy barrier at 25 °C, in kJ/mol, as the largest rise from the separate reactants, their complex or an intermediate", "methods_and_checks": ["Each cluster is a free molecule, whose name gives the bond that breaks after a dash, or as atoms 1 and 2 of its SMILES, and one step's rate isn't a film's etch rate. The functionals' values are def2-TZVPD single points by PySCF 2.15.1, in SMD water unless another continuum is named, on B3LYP-D4's structures, which a learned potential proposed, and with B3LYP-D4's vibrations. Any CCSD(T) is Psi4 1.11's DLPNO, with MP2's correction to the basis limit and ωB97M-V's solvation. The separate reactants are the cluster alone, and the etchant with its waters, each at 1 mol/L but for water, which is pure. Every method's barrier is along the path whose top is the lowest found by ωB97M-V, though it may start from a minimum beside that path, and every method's highest free energy is on that same path, which needn't be the lowest by the other methods. These calculations missed their check against measurements. ωB97M-V's barriers are 13 kJ/mol (17%) off on average for molecules in water, and order 49 of 53 clearly different pairs rightly, but its differences are about as far off as the measured ones are large. Against films' etch rates it's 27 kJ/mol (30%) off for Si, Ge and their compounds, and 44 (54%) too low for metals' oxides. It orders only 24 of 35 clear pairs of films rightly, and wrongly makes nitride faster than silica in dilute HF, and Ge slower than Si in H₂O₂.", "Water's own path also runs in such a bath, so a barrier above water's doesn't mean that this etchant slows the step."], "members": [{"member": "Si(SiH₃)(OH)₂–SiH₃", "note": "Associative.", "ωB97M-V": 44.1, "PBE0-D3(BJ)": 51.5, "r²SCAN-D4": 49.4, "LC-ωPBE-D3(BJ)": 45.8, "CCSD(T)": 52.6, "ωB97M-V in C-PCM": 44.3}, {"member": "Si(SiH₃)F₂–SiH₃", "note": "Associative.", "ωB97M-V": 40.2, "PBE0-D3(BJ)": 39.7, "r²SCAN-D4": 40.6, "LC-ωPBE-D3(BJ)": 54.5, "CCSD(T)": 40.7, "ωB97M-V in C-PCM": 40.5}], "agreement": {"margin": 4.0, "all methods": {"on_each_member's_sign": {"agree": 2, "disagree": 0}, "on_each_pair's_order": {"agree": 0, "disagree": 1}}, "PBE0-D3(BJ) against ωB97M-V": {"on_each_member's_sign": {"agree": 2, "disagree": 0}, "on_each_pair's_order": {"agree": 0, "disagree": 0, "too_close_to_tell": 1}, "mean_difference": 3.45, "mean_absolute_difference_as_percent_of_the_mean_size": 9.4, "mean_absolute_difference_in_changes_between_members_as_percent_of_their_mean_size": null}, "r²SCAN-D4 against ωB97M-V": {"on_each_member's_sign": {"agree": 2, "disagree": 0}, "on_each_pair's_order": {"agree": 0, "disagree": 0, "too_close_to_tell": 1}, "mean_difference": 2.85, "mean_absolute_difference_as_percent_of_the_mean_size": 6.8, "mean_absolute_difference_in_changes_between_members_as_percent_of_their_mean_size": null}, "LC-ωPBE-D3(BJ) against ωB97M-V": {"on_each_member's_sign": {"agree": 2, "disagree": 0}, "on_each_pair's_order": {"agree": 0, "disagree": 0, "too_close_to_tell": 1}, "mean_difference": 8.0, "mean_absolute_difference_as_percent_of_the_mean_size": 19.0, "mean_absolute_difference_in_changes_between_members_as_percent_of_their_mean_size": null}, "CCSD(T) against ωB97M-V": {"on_each_member's_sign": {"agree": 2, "disagree": 0}, "on_each_pair's_order": {"agree": 0, "disagree": 0, "too_close_to_tell": 1}, "mean_difference": 4.5, "mean_absolute_difference_as_percent_of_the_mean_size": 10.7, "mean_absolute_difference_in_changes_between_members_as_percent_of_their_mean_size": null}, "ωB97M-V in C-PCM against ωB97M-V": {"on_each_member's_sign": {"agree": 2, "disagree": 0}, "on_each_pair's_order": {"agree": 0, "disagree": 0, "too_close_to_tell": 1}, "mean_difference": 0.25, "mean_absolute_difference_as_percent_of_the_mean_size": 0.6, "mean_absolute_difference_in_changes_between_members_as_percent_of_their_mean_size": null}}}, {"quantity": "the path's highest free energy above the separate reactants at 25 °C, in kJ/mol", "methods_and_checks": ["Each cluster is a free molecule, whose name gives the bond that breaks after a dash, or as atoms 1 and 2 of its SMILES, and one step's rate isn't a film's etch rate. The functionals' values are def2-TZVPD single points by PySCF 2.15.1, in SMD water unless another continuum is named, on B3LYP-D4's structures, which a learned potential proposed, and with B3LYP-D4's vibrations. Any CCSD(T) is Psi4 1.11's DLPNO, with MP2's correction to the basis limit and ωB97M-V's solvation. The separate reactants are the cluster alone, and the etchant with its waters, each at 1 mol/L but for water, which is pure. Every method's barrier is along the path whose top is the lowest found by ωB97M-V, though it may start from a minimum beside that path, and every method's highest free energy is on that same path, which needn't be the lowest by the other methods. These calculations missed their check against measurements. ωB97M-V's barriers are 13 kJ/mol (17%) off on average for molecules in water, and order 49 of 53 clearly different pairs rightly, but its differences are about as far off as the measured ones are large. Against films' etch rates it's 27 kJ/mol (30%) off for Si, Ge and their compounds, and 44 (54%) too low for metals' oxides. It orders only 24 of 35 clear pairs of films rightly, and wrongly makes nitride faster than silica in dilute HF, and Ge slower than Si in H₂O₂.", "Water's own path also runs in such a bath, so a barrier above water's doesn't mean that this etchant slows the step."], "members": [{"member": "Si(SiH₃)(OH)₂–SiH₃", "ωB97M-V": 20.1, "PBE0-D3(BJ)": 24.6, "r²SCAN-D4": 18.6, "LC-ωPBE-D3(BJ)": 26.4, "CCSD(T)": 26.5, "ωB97M-V in C-PCM": 11.3}, {"member": "Si(SiH₃)F₂–SiH₃", "ωB97M-V": 35.2, "PBE0-D3(BJ)": 38.0, "r²SCAN-D4": 33.4, "LC-ωPBE-D3(BJ)": 38.2, "CCSD(T)": 37.0, "ωB97M-V in C-PCM": 40.5}], "agreement": {"margin": 4.0, "all methods": {"on_each_member's_sign": {"agree": 2, "disagree": 0}, "on_each_pair's_order": {"agree": 1, "disagree": 0}}, "PBE0-D3(BJ) against ωB97M-V": {"on_each_member's_sign": {"agree": 2, "disagree": 0}, "on_each_pair's_order": {"agree": 1, "disagree": 0}, "mean_difference": 3.65, "mean_absolute_difference_as_percent_of_the_mean_size": 13.2, "mean_absolute_difference_in_changes_between_members_as_percent_of_their_mean_size": 11.3}, "r²SCAN-D4 against ωB97M-V": {"on_each_member's_sign": {"agree": 2, "disagree": 0}, "on_each_pair's_order": {"agree": 1, "disagree": 0}, "mean_difference": -1.65, "mean_absolute_difference_as_percent_of_the_mean_size": 6.0, "mean_absolute_difference_in_changes_between_members_as_percent_of_their_mean_size": 2.0}, "LC-ωPBE-D3(BJ) against ωB97M-V": {"on_each_member's_sign": {"agree": 2, "disagree": 0}, "on_each_pair's_order": {"agree": 1, "disagree": 0}, "mean_difference": 4.65, "mean_absolute_difference_as_percent_of_the_mean_size": 16.8, "mean_absolute_difference_in_changes_between_members_as_percent_of_their_mean_size": 21.9}, "CCSD(T) against ωB97M-V": {"on_each_member's_sign": {"agree": 2, "disagree": 0}, "on_each_pair's_order": {"agree": 1, "disagree": 0}, "mean_difference": 4.1, "mean_absolute_difference_as_percent_of_the_mean_size": 14.8, "mean_absolute_difference_in_changes_between_members_as_percent_of_their_mean_size": 30.5}, "ωB97M-V in C-PCM against ωB97M-V": {"on_each_member's_sign": {"agree": 2, "disagree": 0}, "on_each_pair's_order": {"agree": 1, "disagree": 0}, "mean_difference": -1.75, "mean_absolute_difference_as_percent_of_the_mean_size": 25.5, "mean_absolute_difference_in_changes_between_members_as_percent_of_their_mean_size": 93.4}}}]}